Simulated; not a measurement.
{"series": "Light impurities in Ti₂N, at Ti vacancies", "what_changes": "the guest", "about": "These values are gathered from the members' own records, and the series may have further members that aren't given here. A pair of members is compared in the methods that have both. The methods disagree on it if two put it in opposite orders, each by more than any stated margin, and it's otherwise too close to tell if one is within that margin. Signs are counted likewise. A percentage is null where the mean size is within the margin. Agreement between methods doesn't show that they're right.", "quantities": [{"quantity": "the static solution energy from the guest's element, with the removed atom going to its own pure element, in eV", "methods_and_checks": ["Calculated in VASP, in an ideal crystal, at r²SCAN's structures, which began from learned potentials' searches. The other methods are single points. We found no sound measurement for this sort of guest and host, so these values are unchecked."], "members": [{"member": "H", "note": "The guest's element is taken as H₂ gas.", "r²SCAN": 2.98, "r²SCAN+rVV10": 3.08, "PBEsol": 3.09, "RPBE": 2.83}, {"member": "He", "note": "The guest's element is taken as He gas.", "r²SCAN": 5.05, "r²SCAN+rVV10": 5.17, "PBEsol": 5.23, "RPBE": 4.79}, {"member": "B", "note": "The guest's element is taken as α-rhombohedral B.", "r²SCAN": 4.18, "r²SCAN+rVV10": 4.26, "PBEsol": 4.21, "RPBE": 3.86}, {"member": "C", "note": "The guest's element is taken as diamond, which is not its standard state. This crystal has empty places, and in the lowest interstitial at least one of its atoms has left its own site, which may take a high barrier. By the quicker settings, the guest in the undisturbed crystal lies about 0.1 eV higher, and would have a higher solution energy, a stronger binding to vacancies and perhaps a lower barrier, by up to that much. Its own record lists a doubt.", "r²SCAN": 3.1, "r²SCAN+rVV10": 3.24, "PBEsol": 3.42, "RPBE": 2.88}, {"member": "O", "note": "The guest's element is taken as O₂ gas.", "r²SCAN": -0.89, "r²SCAN+rVV10": -0.9, "PBEsol": -0.6, "RPBE": -0.48}, {"member": "F", "note": "The guest's element is taken as F₂ gas.", "r²SCAN": -0.34, "r²SCAN+rVV10": -0.31, "PBEsol": 0.2, "RPBE": 0.07}, {"member": "P", "note": "The guest's element is taken as P₂ gas, which is not its standard state. This crystal has empty places, and in the lowest interstitial at least one of its atoms has left its own site, which may take a high barrier. The values assume that such an atom stays near, though it may go off altogether and leave the guest with a vacancy. By the quicker settings, the guest in the undisturbed crystal lies about 0.6 eV higher, and would have a higher solution energy, a stronger binding to vacancies and perhaps a lower barrier, by up to that much. That vacancy isn't a plain one: with the guest a host atom leaves its site. Its own record lists a doubt.", "r²SCAN": 2.11, "r²SCAN+rVV10": 2.04, "PBEsol": 2.16, "RPBE": 2.23}, {"member": "S", "note": "The guest's element is taken as S₂ gas, which is not its standard state. This crystal has empty places, and in the lowest interstitial at least one of its atoms has left its own site, which may take a high barrier. The values assume that such an atom stays near, though it may go off altogether and leave the guest with a vacancy. By the quicker settings, the guest in the undisturbed crystal lies about 0.6 eV higher, and would have a higher solution energy, a stronger binding to vacancies and perhaps a lower barrier, by up to that much. Its own record lists a doubt.", "r²SCAN": 1.7, "r²SCAN+rVV10": 1.61, "PBEsol": 1.61, "RPBE": 1.85}, {"member": "Cl", "note": "The guest's element is taken as Cl₂ gas. This crystal has empty places, and in the lowest interstitial at least one of its atoms has left its own site, which may take a high barrier. The values assume that such an atom stays near, though it may go off altogether and leave the guest with a vacancy. By the quicker settings, the guest in the undisturbed crystal lies about 0.1 eV higher, and would have a higher solution energy, a stronger binding to vacancies and perhaps a lower barrier, by up to that much. Its own record lists a doubt.", "r²SCAN": 2.87, "r²SCAN+rVV10": 2.78, "PBEsol": 2.94, "RPBE": 3.14}, {"member": "Ar", "note": "The guest's element is taken as Ar gas.", "r²SCAN": 8.21, "r²SCAN+rVV10": 8.13, "PBEsol": 8.08, "RPBE": 8.33}, {"member": "Br", "note": "The guest's element is taken as Br₂ gas, which is not its standard state.", "r²SCAN": 4.18, "r²SCAN+rVV10": 4.07, "PBEsol": 4.07, "RPBE": 4.34}, {"member": "I", "note": "The guest's element is taken as I₂ gas, which is not its standard state. This crystal has empty places, and in the lowest interstitial at least one of its atoms has left its own site, which may take a high barrier. The values assume that such an atom stays near, though it may go off altogether and leave the guest with a vacancy. By the quicker settings, the guest in the undisturbed crystal lies about 0.2 eV higher, and would have a higher solution energy, a stronger binding to vacancies and perhaps a lower barrier, by up to that much. That vacancy isn't a plain one: with the guest a host atom leaves its site. Its own record lists a doubt.", "r²SCAN": 5.24, "r²SCAN+rVV10": 5.03, "PBEsol": 4.75, "RPBE": 5.23}], "agreement": {"margin": 0.03, "all methods": {"on_each_member's_sign": {"agree": 11, "disagree": 1}, "on_each_pair's_order": {"agree": 62, "disagree": 4}}, "r²SCAN+rVV10 against r²SCAN": {"on_each_member's_sign": {"agree": 12, "disagree": 0}, "on_each_pair's_order": {"agree": 64, "disagree": 1, "too_close_to_tell": 1}, "mean_difference": -0.0158, "mean_absolute_difference_as_percent_of_the_mean_size": 2.8, "mean_absolute_difference_in_changes_between_members_as_percent_of_their_mean_size": 4.5}, "PBEsol against r²SCAN": {"on_each_member's_sign": {"agree": 11, "disagree": 1}, "on_each_pair's_order": {"agree": 64, "disagree": 1, "too_close_to_tell": 1}, "mean_difference": 0.0642, "mean_absolute_difference_as_percent_of_the_mean_size": 5.9, "mean_absolute_difference_in_changes_between_members_as_percent_of_their_mean_size": 10.5}, "RPBE against r²SCAN": {"on_each_member's_sign": {"agree": 11, "disagree": 1}, "on_each_pair's_order": {"agree": 63, "disagree": 2, "too_close_to_tell": 1}, "mean_difference": 0.0567, "mean_absolute_difference_as_percent_of_the_mean_size": 6.4, "mean_absolute_difference_in_changes_between_members_as_percent_of_their_mean_size": 10.4}}}, {"quantity": "the static binding energy of an interstitial guest to the vacancy, positive where they attract, in eV", "methods_and_checks": ["Calculated in VASP, in an ideal crystal, at r²SCAN's structures, which began from learned potentials' searches. The other methods are single points. We found no sound measurement for this sort of guest and host, so these values are unchecked."], "members": [{"member": "H", "r²SCAN": 0.38, "r²SCAN+rVV10": 0.38, "PBEsol": 0.32, "RPBE": 0.34}, {"member": "He", "r²SCAN": 1.91, "r²SCAN+rVV10": 1.92, "PBEsol": 1.73, "RPBE": 1.91}, {"member": "B", "r²SCAN": 0.21, "r²SCAN+rVV10": 0.27, "PBEsol": 0.4, "RPBE": 0.18}, {"member": "C", "note": "This crystal has empty places, and in the lowest interstitial at least one of its atoms has left its own site, which may take a high barrier. By the quicker settings, the guest in the undisturbed crystal lies about 0.1 eV higher, and would have a higher solution energy, a stronger binding to vacancies and perhaps a lower barrier, by up to that much. Its own record lists a doubt.", "r²SCAN": 0.15, "r²SCAN+rVV10": 0.16, "PBEsol": 0.21, "RPBE": 0.15}, {"member": "O", "r²SCAN": 0.42, "r²SCAN+rVV10": 0.42, "PBEsol": 0.41, "RPBE": 0.45}, {"member": "F", "r²SCAN": 1.3, "r²SCAN+rVV10": 1.31, "PBEsol": 1.35, "RPBE": 1.33}, {"member": "P", "note": "This crystal has empty places, and in the lowest interstitial at least one of its atoms has left its own site, which may take a high barrier. The values assume that such an atom stays near, though it may go off altogether and leave the guest with a vacancy. By the quicker settings, the guest in the undisturbed crystal lies about 0.6 eV higher, and would have a higher solution energy, a stronger binding to vacancies and perhaps a lower barrier, by up to that much. That vacancy isn't a plain one: with the guest a host atom leaves its site. Its own record lists a doubt.", "r²SCAN": 1.36, "r²SCAN+rVV10": 1.43, "PBEsol": 1.43, "RPBE": 1.25}, {"member": "S", "note": "This crystal has empty places, and in the lowest interstitial at least one of its atoms has left its own site, which may take a high barrier. The values assume that such an atom stays near, though it may go off altogether and leave the guest with a vacancy. By the quicker settings, the guest in the undisturbed crystal lies about 0.6 eV higher, and would have a higher solution energy, a stronger binding to vacancies and perhaps a lower barrier, by up to that much. Its own record lists a doubt.", "r²SCAN": 1.37, "r²SCAN+rVV10": 1.44, "PBEsol": 1.43, "RPBE": 1.3}, {"member": "Cl", "note": "This crystal has empty places, and in the lowest interstitial at least one of its atoms has left its own site, which may take a high barrier. The values assume that such an atom stays near, though it may go off altogether and leave the guest with a vacancy. By the quicker settings, the guest in the undisturbed crystal lies about 0.1 eV higher, and would have a higher solution energy, a stronger binding to vacancies and perhaps a lower barrier, by up to that much. Its own record lists a doubt.", "r²SCAN": 2.53, "r²SCAN+rVV10": 2.58, "PBEsol": 2.41, "RPBE": 2.43}, {"member": "Ar", "r²SCAN": 3.69, "r²SCAN+rVV10": 3.71, "PBEsol": 3.64, "RPBE": 3.59}, {"member": "Br", "r²SCAN": 3.53, "r²SCAN+rVV10": 3.57, "PBEsol": 3.51, "RPBE": 3.38}, {"member": "I", "note": "This crystal has empty places, and in the lowest interstitial at least one of its atoms has left its own site, which may take a high barrier. The values assume that such an atom stays near, though it may go off altogether and leave the guest with a vacancy. By the quicker settings, the guest in the undisturbed crystal lies about 0.2 eV higher, and would have a higher solution energy, a stronger binding to vacancies and perhaps a lower barrier, by up to that much. That vacancy isn't a plain one: with the guest a host atom leaves its site. Its own record lists a doubt.", "r²SCAN": 5.44, "r²SCAN+rVV10": 5.54, "PBEsol": 5.57, "RPBE": 5.17}], "agreement": {"margin": 0.03, "all methods": {"on_each_member's_sign": {"agree": 12, "disagree": 0}, "on_each_pair's_order": {"agree": 60, "disagree": 2, "too_close_to_tell": 4}}, "r²SCAN+rVV10 against r²SCAN": {"on_each_member's_sign": {"agree": 12, "disagree": 0}, "on_each_pair's_order": {"agree": 65, "disagree": 0, "too_close_to_tell": 1}, "mean_difference": 0.0367, "mean_absolute_difference_as_percent_of_the_mean_size": 2.0, "mean_absolute_difference_in_changes_between_members_as_percent_of_their_mean_size": 2.0}, "PBEsol against r²SCAN": {"on_each_member's_sign": {"agree": 12, "disagree": 0}, "on_each_pair's_order": {"agree": 63, "disagree": 1, "too_close_to_tell": 2}, "mean_difference": 0.01, "mean_absolute_difference_as_percent_of_the_mean_size": 4.5, "mean_absolute_difference_in_changes_between_members_as_percent_of_their_mean_size": 6.5}, "RPBE against r²SCAN": {"on_each_member's_sign": {"agree": 12, "disagree": 0}, "on_each_pair's_order": {"agree": 62, "disagree": 1, "too_close_to_tell": 3}, "mean_difference": -0.0675, "mean_absolute_difference_as_percent_of_the_mean_size": 4.2, "mean_absolute_difference_in_changes_between_members_as_percent_of_their_mean_size": 5.2}}}]}